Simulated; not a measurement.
{"property": "segregation of a dopant, solute or vacancy to a planar fault", "host": "BN", "host_structure": "zinc-blende", "fault": "intrinsic stacking fault on (1 1 1)", "guest": "Tl on a site of B, neutral", "series": ["Guests on sites of B at the intrinsic stacking fault on (1 1 1) in zinc-blende BN"], "definition": "A segregation energy is that of the cell with the guest at a site, less that with it at the reference, 10.7 Å from the fault's middle. A negative one means that the fault binds the guest. The record is for this charge alone, which needn't be the stable one.", "method": "r²SCAN, with plane waves and PAW, in a fixed periodic cell of 264 sites, in which the faults lie 23 Å apart and the guest 8.8 Å from its images. The learned potential PET-MAD, which knows no charge, relaxed 24 starts, with the guest or its neighbours pushed off each site. r²SCAN relaxed every atom, from each ideal site, shaken and without symmetry. The plane waves faded out smoothly about a cutoff of 510 eV, with Gaussian smearing of 0.01 eV, and energies are taken to zero width. The k-mesh was 3×3×1, shifted off Γ. The DFT code's search for lower electronic states ran on each final structure, and included magnetic ones. HSE06 and PBEsol repeated the main sites as single points on r²SCAN's structures, at 480 and 480 eV. The structures were scaled by 0.999 for PBEsol, which brings the pure host to that functional's own volume. There is no spin–orbit coupling, and no vibration or temperature. Neighbours are listed out to 1.91 Å, or to 1.22 times the nearest one's distance if that is more.", "known_errors": "No segregation energy has been checked against a measurement. Wider or longer cells moved ten guests' energies by 0.003 eV (3%) on average, and at most by 0.019. A search with about three times the starts, and harder shakes, changed one of 32 cases drawn at random by over 0.01 eV: an interstitial H, by 0.08. None of those guests had a lone pair.", "segregation_energy_on_the_site_nearest_the_fault's_middle_eV": {"r2SCAN": -0.566, "HSE06": -0.535, "PBEsol": -0.514}, "agreement": "The methods agree on the sign. They span 0.052, or 10% of their mean size.", "sites": [{"height_ang": 0.26, "segregation_energy_eV": {"r2SCAN": -0.566, "HSE06": -0.535, "PBEsol": -0.514}, "r2SCAN": {"without_the_guest": {"stacking": "hexagonal", "neighbours_ang": "3 N at 1.566, 1 N at 1.574", "bader_charge_e": 2.26}, "neighbours_ang": "1 N at 1.945, 3 N at 1.976", "move_off_the_site_ang": 0.05, "bader_charge_e": 1.38, "gap_on_a_mesh_that_misses_the_band_edges_eV": 5.12}}, {"height_ang": -1.84, "segregation_energy_eV": {"r2SCAN": -0.22, "HSE06": -0.209, "PBEsol": -0.207}, "r2SCAN": {"without_the_guest": {"stacking": "hexagonal", "neighbours_ang": "3 N at 1.564, 1 N at 1.575", "bader_charge_e": 2.26}, "neighbours_ang": "1 N at 1.947, 3 N at 1.958", "move_off_the_site_ang": 0.03, "bader_charge_e": 1.35, "gap_on_a_mesh_that_misses_the_band_edges_eV": 5.13}}, {"height_ang": 2.36, "segregation_energy_eV": {"r2SCAN": -0.273}, "r2SCAN": {"without_the_guest": {"stacking": "cubic", "neighbours_ang": "4 N at 1.564", "bader_charge_e": 2.27}, "neighbours_ang": "1 N at 1.947, 3 N at 1.973", "move_off_the_site_ang": 0.03, "bader_charge_e": 1.38, "gap_on_a_mesh_that_misses_the_band_edges_eV": 5.11}}, {"height_ang": -3.93, "segregation_energy_eV": {"r2SCAN": 0.06}, "r2SCAN": {"without_the_guest": {"stacking": "cubic", "neighbours_ang": "4 N at 1.563", "bader_charge_e": 2.26}, "neighbours_ang": "1 N at 1.950, 3 N at 1.955", "move_off_the_site_ang": 0.01, "bader_charge_e": 1.36, "gap_on_a_mesh_that_misses_the_band_edges_eV": 5.14}}, {"height_ang": -10.18, "segregation_energy_eV": {"r2SCAN": 0.0}, "r2SCAN": {"without_the_guest": {"stacking": "cubic", "neighbours_ang": "4 N at 1.563", "bader_charge_e": 2.26}, "neighbours_ang": "4 N at 1.955", "move_off_the_site_ang": 0.02, "bader_charge_e": 1.36, "gap_on_a_mesh_that_misses_the_band_edges_eV": 5.16}}, {"height_ang": 10.7, "role": "the reference", "stands_at_eV": 0.0, "r2SCAN": {"without_the_guest": {"stacking": "cubic", "neighbours_ang": "4 N at 1.563", "bader_charge_e": 2.26}, "neighbours_ang": "4 N at 1.955", "move_off_the_site_ang": 0.02, "bader_charge_e": 1.35, "gap_on_a_mesh_that_misses_the_band_edges_eV": 5.17}}], "change_in_the_fault's_energy_for_each_percent_of_those_sites_mJ_per_m2": {"about": "It's an estimate for dilute guests spread at random, with no segregation. One part sums the energies on the 4 atomic planes of B nearest the fault, and is uncertain by about 0.6, from the reference alone. The other is from the fault's own stress, as each per cent changes the lattice by +0.512%, taken as alike along all axes.", "r2SCAN": -14.4, "its_parts": {"from_the_sites": -28.4, "from_the_lattice": 14.0}}, "relaxation_volume_at_the_reference_from_the_cell's_pressure_r2SCAN_ang3": 18.1, "clean_fault_r2SCAN": {"energy_mJ_per_m2": 208, "expansion_along_the_normal_ang": 0.037, "volume_for_each_site_ang3": 5.89}, "perfect_crystal_r2SCAN": {"space_group": "F-43m (216)", "unstrained_cell_to_which_the_indices_refer": {"a_ang": 3.61, "b_ang": 3.61, "c_ang": 3.61, "alpha": 90.0, "beta": 90.0, "gamma": 90.0}, "bulk_modulus_at_fixed_shape_and_sites_GPa": 391, "unstrained_gap_eV": 5.0}, "structures_r2SCAN": {"about": "The atoms are those nearest the guest, in Å from it, with z along the fault's normal.", "cell_ang": [[7.657, -4.421, 0.0], [0.0, 8.842, 0.0], [0.0, 0.0, 22.962]], "at_a_height_of_0.26_ang": ["Tl 0.000 0.000 0.000", "N 0.000 0.000 1.945", "N -1.594 -0.920 -0.721", "N 0.000 1.840 -0.721", "N 1.594 -0.920 -0.721", "B 1.280 2.304 -0.076", "B 2.635 -0.043 -0.076", "B -1.355 -2.261 -0.076", "B 1.355 -2.261 -0.076", "B -2.635 -0.043 -0.076", "B -1.281 2.304 -0.076", "B -1.302 -0.752 2.170", "B 0.000 1.503 2.170", "B 1.302 -0.752 2.170", "N 0.000 0.000 -2.668", "B -1.351 -0.780 -2.212", "B 0.000 1.560 -2.212", "B 1.351 -0.780 -2.212"], "at_the_reference": ["Tl 0.000 0.000 0.000", "N 0.000 0.000 1.952", "N 1.587 0.916 -0.683", "N 0.000 -1.833 -0.683", "N -1.587 0.916 -0.683", "B 1.350 2.264 -0.047", "B 2.636 0.037 -0.047", "B -1.286 -2.301 -0.047", "B 1.286 -2.301 -0.047", "B -2.636 0.037 -0.047", "B -1.350 2.264 -0.047", "B -1.296 -0.748 2.176", "B 1.296 -0.748 2.176", "B 0.000 1.497 2.176", "B 1.346 0.777 -2.171", "B 0.000 -1.554 -2.171", "B -1.346 0.777 -2.171"]}, "run_times": ["r²SCAN relaxation of the perfect crystal, in the DFT code (2 atoms): 6 s on 8 vCPUs (AMD EPYC).", "r²SCAN relaxation of a fault, with single points of it and of the perfect crystal, in the DFT code (22 atoms): 34 s on 16 vCPUs (AMD EPYC).", "a search of a guest's sites and forms on the learned potential PET-MAD (264 atoms): 408 s on 16 vCPUs (AMD EPYC).", "r²SCAN runs of the wide cell without a guest, in the DFT code, 2 runs (264 atoms): 66 to 70 s each on 16 vCPUs (AMD EPYC, Intel Xeon).", "r²SCAN relaxation and single point of a guest at one site, in the DFT code, 6 runs (264 atoms): 272 to 1,664 s each on 16 vCPUs (Intel Xeon).", "HSE06 single points on r²SCAN's structures, in the DFT code (264 atoms): 56 s on one H100.", "PBEsol search for the perfect crystal's volume, in the DFT code (2 atoms): 4 s on 8 vCPUs (AMD EPYC).", "PBEsol single points on r²SCAN's structures, in the DFT code, 3 runs (264 atoms): 81 to 97 s each on 16 vCPUs (AMD EPYC)."]}